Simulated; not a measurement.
{"formula": "Fr2LaInCl6", "space_group": "Fm-3m", "property": "orbital make-up of the electronic states", "method": {"name": "r²SCAN+rVV10, with Löwdin's projections of the states", "program": "our DFT code", "known_error": "In our tests on 61 crystals, our DFT code and VASP agreed within 0.05 eV on a centre and 1 point on a share nine times in ten, but another choice of orbitals often changes a share by 10 to 60% of itself, and typically moves a centre by 0.1 eV, or by 0.3 for an early metal's d and 0.7 for a metal's p."}, "notes": ["Our DFT code projects the states on free atoms' orbitals, made orthogonal by Löwdin's method, and our own script averages over energy, so counts and shares are approximate.", "A shell's centre is the mean energy of the middle 80% of its filled states, over all its element's atoms, and its marks are the means around their 10% and 90% points. Its count includes its share of the bonds, so a formally empty shell has one too.", "Energies are from the valence-band top, and states are counted down to −12 eV, or −17 for La 5d, In 5s, In 5p and Cl 3p. A shell may have gaps between its marks, so its centre is a mean and needn't be a level. Weight in a distant band can pull a mark far out, and the centre too.", "The shares of the highest filled and the lowest empty state are means over any states that are degenerate with them. Those within 0.3 eV can differ, since a flatter band nearby can outweigh that state.", "The rest of the states lies in shells that aren't named, such as most elements' outer s, or in no orbital, as between the atoms. Most metals' empty p shells aren't projected on, so their neighbours' counts and shares take in part of that weight.", "The d shell of La is wide enough to take in part of the neighbours' states, so its weight in the filled states can be too high.", "The f shell of La is empty in the free atom, so its count is mixed in from other states, and its weight in the filled states depends much on the projection.", "r²SCAN puts the empty f levels of La too low, so their share of the lowest empty states can be too high.", "These states are calculated without spin–orbit coupling, which would split In 5p.", "The remaining notes are on the crystal's structure and ground state.", "Nearly all the compounds of Fr from which the hull is built are copies of like elements' compounds, so a missing competing phase is likelier than usual.", "The gap of a halide in r²SCAN+rVV10 is typically 25 to 35% too narrow, by our tests."], "values": {"filled_shells": {"La 5d": {"electrons_per_atom": 1.6, "centre_eV": null, "lower_mark_eV": null, "upper_mark_eV": -2.8}, "La 4f": {"electrons_per_atom": 0.2, "centre_eV": -2.8, "lower_mark_eV": -3.4, "upper_mark_eV": -0.7}, "In 5s": {"electrons_per_atom": 1.9, "centre_eV": -2.1, "lower_mark_eV": -5.2, "upper_mark_eV": -0.2}, "In 5p": {"electrons_per_atom": 0.8, "centre_eV": null, "lower_mark_eV": null, "upper_mark_eV": -3.2}, "Cl 3p": {"electrons_per_atom": 5.5, "centre_eV": -3.19, "lower_mark_eV": -4.2, "upper_mark_eV": -2.6}}, "shares_within_0.3_eV_of_the_valence_band_top_percent": {"In 5s": 56, "Cl 3p": 33, "La 5d": 3, "La 4f": 2, "the rest": 6}, "shares_within_0.3_eV_of_the_conduction_band_bottom_percent": {"La 4f": 90, "In 5p": 3, "La 5d": 2, "Cl 3p": 1, "the rest": 3}, "shares_of_the_highest_filled_state_percent": {"In 5s": 55, "Cl 3p": 37, "La 4f": 3, "the rest": 4}, "shares_of_the_lowest_empty_state_percent": {"La 4f": 97, "the rest": 3}}, "structure": {"cell": {"a": 11.496}, "sites": [["Fr", "8c", 0.25, 0.25, 0.25], ["La", "4a", 0, 0, 0], ["In", "4b", 0.5, 0.5, 0.5], ["Cl", "24e", 0.24, 0, 0]], "relaxed_in": "r²SCAN+rVV10", "starting_structure": "a guess, made by putting other elements into a known structure and scaling its cell"}, "ground_state": {"method": "r²SCAN+rVV10", "program": "our DFT code", "energy_above_hull_meV_per_atom": 78, "magnetic_order": "none"}, "notes_on_the_results": {"notes": ["Part of La 5d lies far down, among the s bands, which pull its lower mark down to −15.4 eV, and can pull its centre too, which comes out at −5.33 eV, so neither is given as a value.", "Part of In 5p lies far down, among the s bands, which pull its lower mark down to −15.2 eV, and can pull its centre too, which comes out at −6.02 eV, so neither is given as a value."]}, "run_times": {"this_property": ["Our DFT code, r²SCAN+rVV10 single point with density of states (10 atoms, 4×4×4 k-mesh, 9×9×9 k-mesh for the density of states): 34 s on 16 vCPUs (Intel Xeon)."]}}